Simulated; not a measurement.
{"formula": "LaMo2O7F", "space_group": "P2/c", "property": "Bader charges", "method": {"name": "r²SCAN, with Bader's analysis of the density", "program": "our DFT code", "known_error": "In our tests on over 100 crystals, our DFT code's and VASP's mean charges of an element differed by 0.01 e in the median, and by about 0.3 e at most, in perchlorates, where our DFT code's match a calculation with all the electrons."}, "notes": ["Sites are numbered by element in the order of the structure's list, and are given only where an element's atoms differ by 0.05 e or more.", "A Bader charge is not an oxidation state: in a salt it's usually smaller, and in an alloy it also counts how the atoms share the space.", "Our own script averages the atoms' charges, and gives any maximum of the density on a bond between two like atoms of a non-metal or metalloid to those atoms.", "The remaining notes are on the crystal's structure and ground state.", "In a wide-gap oxide of Ti, V, Nb, Ta, Mo or W, the gap in r²SCAN is typically 0 to 15% below the measured edge of absorption, by our tests."], "structure": {"cell": {"a": 4.573, "b": 6.913, "c": 11.458, "beta": 90.78}, "sites": [["La", "2e", 0, 0.1849, 0.25], ["Mo", "4g", 0.1067, 0.3465, 0.5965], ["O", "2e", 0, 0.5562, 0.25], ["O", "4g", 0.0033, 0.3578, 0.4375], ["O", "4g", 0.0199, 0.106, 0.6252], ["O", "4g", 0.4774, 0.3561, 0.6002], ["F", "2f", 0.5, 0.1943, 0.25]], "relaxed_in": "r²SCAN", "starting_structure": "a guess, made by putting other elements into another crystal's structure, and relaxing or resizing it with learned potentials"}, "values": {"mean_charges_e": {"La": 2.35, "Mo": 2.79, "O": -1.02, "F": -0.78}, "charges_of_unlike_sites_e": {"O1": -1.16, "O2": -1.15, "O3": -0.98, "O4": -0.86}, "mean_basin_volumes_Å3": {"La": 18.7, "Mo": 9.8, "O": 16.4, "F": 18.5}}, "ground_state": {"method": "r²SCAN", "program": "our DFT code", "energy_above_hull_meV_per_atom": 30, "magnetic_order": "none"}, "notes_on_the_results": {"notes": ["The basins leave out 5% of the cell, where the density is under 0.001 electrons per bohr³."]}, "run_times": {"this_property": ["Our DFT code, r²SCAN single point with Bader charges (22 atoms, 112 k-points): 16 s on 16 vCPUs (AMD EPYC)."]}}